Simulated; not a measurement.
{"formula": "SrLaO2At", "space_group": "P2_1/m", "property": "Bader charges", "method": {"name": "r²SCAN+rVV10, with Bader's analysis of the density", "program": "our DFT code", "known_error": "In our tests on over 100 crystals, our DFT code's and VASP's mean charges of an element differed by 0.01 e in the median, and by about 0.3 e at most, in perchlorates, where our DFT code's match a calculation with all the electrons."}, "notes": ["A Bader charge is not an oxidation state: in a salt it's usually smaller, and in an alloy it also counts how the atoms share the space.", "Our own script averages the atoms' charges, and gives any maximum of the density on a bond between two like atoms of a non-metal or metalloid to those atoms.", "The values leave out spin–orbit coupling.", "The remaining notes are on the crystal's structure and ground state.", "Nearly all the compounds of At from which the hull is built are copies of like elements' compounds, so a missing competing phase is likelier than usual.", "Spin–orbit coupling, left out unless a result names it, is strong in At. In our r²SCAN tests it raised four astatides' formation energies by 0.2 eV per At atom, lowered KAtF₄'s by as much, and narrowed the astatides' gaps by up to 0.9 eV.", "The gap in r²SCAN+rVV10 is typically 20 to 30% too narrow, by our tests.", "With spin–orbit coupling a gap in r²SCAN+rVV10 is usually too narrow, so it needn't be nearer the real one than the gap without."], "values": {"mean_charges_e": {"Sr": 1.56, "La": 2.0, "O": -1.4, "At": -0.77}, "mean_basin_volumes_Å3": {"Sr": 19.0, "La": 22.0, "O": 17.1, "At": 56.9}}, "structure": {"cell": {"a": 7.493, "b": 4.369, "c": 8.384, "beta": 105.73}, "sites": [["Sr", "2e", 0.1476, 0.25, 0.4156], ["La", "2e", 0.1441, 0.25, 0.904], ["O", "2e", 0.9817, 0.25, 0.1083], ["O", "2e", 0.9955, 0.25, 0.6378], ["At", "2e", 0.5442, 0.25, 0.2606]], "relaxed_in": "r²SCAN+rVV10", "starting_structure": "a guess, made by putting other elements into another crystal's structure, with its cell estimated from like compounds, by learned potentials and a fit to DFT's volumes"}, "ground_state": {"method": "r²SCAN+rVV10", "program": "our DFT code", "energy_above_hull_meV_per_atom": 0, "magnetic_order": "none"}, "run_times": {"this_property": ["Our DFT code, r²SCAN+rVV10 single point with Bader charges (10 atoms, 140 k-points): 47 s on 4 vCPUs (Intel Xeon)."]}}